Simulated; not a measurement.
{"property": "structure and energy of a dislocation's core", "host": "AlP", "host_structure": "zinc-blende", "dislocation": "perfect screw dislocation", "burgers_vector": "1/2⟨110⟩, 3.87 Å long", "line": "⟨110⟩", "form": "shuffle set, in the middle of a six-membered ring (rings as seen along the line)", "series": "The perfect screw dislocation by host and by form, and the dislocations of AlP.", "cell": "A periodic cell of 288 atoms, 7.7 Å long along the line, has two straight dislocations of opposite sign. Each lies 19 Å from the nearest other, and the cell was strained to cancel its mean stress, except along the line. They were begun undissociated, and the cell is too small for widely split partials.", "method": "Plane-wave PAW DFT, at 0 K, with no vibrations or spin–orbit coupling. Every run has a cutoff of 330 eV (the middle of its fade, and below the program's default for many elements) and Gaussian smearing of 0.01 eV. r²SCAN relaxed the structures, at its own lattice. The values in HSE06 and a dielectric-dependent r²SCAN hybrid (13.6% exact exchange, which is 1/ε∞ in r²SCAN) are single points on those. Each supercell's energy follows the DFT code's search for lower electronic states, magnetic ones included. Forces are under 0.005 eV/Å on a 1×1×2 k-mesh that is shifted by a quarter step. The final energies and bands are on Γ-centred meshes, of 1×1×6 in r²SCAN, and 1×1×4 in HSE06 and the dielectric-dependent r²SCAN hybrid.", "search": "Classical potentials, fitted to other crystals of this sort or to this one, relaxed 7580 starts from elasticity, some after heating. DFT relaxed 2 of their low or well-known forms. The learned potential PET-MAD then relaxed 320 random leaps from the lowest, and DFT relaxed 1 of its other forms. Only neutral, stoichiometric cells of this period were tried.", "definition": "Energies are for each Å of one dislocation, as the mean of the two. The excess is over the same atoms in the perfect crystal, and depends on this cell. The core's energy is that less the array's anisotropic elastic energy, such that a lone dipole of width d along x has 2 E_core + 2 K ln(d/b). So it depends on the choice of b as the core's radius. The excess volume is the cell's over the crystal's for the same atoms, at the crystal's length along the line. Forms are compared by the core's energy, with r²SCAN's elastic energies in every method.", "known_errors": "This kind of calculation missed its check against measurements. Only 4 of 11 HSE06 level depths were within a factor of 1.5 (median error 61%), and those of partials in CdTe, ZnSe and GaN, which charge each other in these cells, were 680–850% too deep. r²SCAN matched 9 of 11 imaged forms, no better than guessing, missing AlN's edge and GaN's mixed core. Two spacings in CdTe were 1% and 11% too wide. Energies and bond lengths are unchecked. For the lowest forms of 12 partials and Lomer dislocations, a cell with 1.8 times the atoms changed the core's energy by 0.005 eV/Å (2%) on average, and the array's HSE06 gap by 0.05 eV (5%). Split and metallic cores can change several times as much. In 19 random cases, twice as many leaps from another seed found a lower form twice, by up to 0.015 eV/Å (4%), and once missed the first search's, by 0.07 eV/Å (12%). In 58 tests of r²SCAN, PBEsol and RPBE on small cells, these settings gave forces within 0.5% of those at 600 eV with the default cores.", "excess_energy_eV_per_ang": {"r²SCAN": 0.878, "HSE06": 0.869, "dielectric-dependent r²SCAN hybrid": 0.904}, "agreement": "They span 0.035 eV/Å, or 4% of their mean size.", "in_r²SCAN": {"core_energy_eV_per_ang": 0.486, "elastic_energy_eV_per_ang": 0.393, "prefactor_K_eV_per_ang": 0.36, "excess_volume_ang3_per_ang": 0.2, "crystal": {"lattice_ang": {"a": 5.478}, "stiffness_GPa": {"C11": 137, "C12": 67, "C44": 67}}}, "forms": {"energy_over_r²SCAN's_lowest_form_eV_per_ang": {"shuffle set, in the middle of a six-membered ring (rings as seen along the line)": {"r²SCAN": 0.0, "HSE06": 0.0, "dielectric-dependent r²SCAN hybrid": 0.0}, "glide set, reconstructed with a double period": {"r²SCAN": 0.039, "HSE06": 0.036, "dielectric-dependent r²SCAN hybrid": 0.042}}, "agreement": "No method puts another form more than 0.005 eV/Å below r²SCAN's lowest."}, "Kohn_Sham_levels": {"about": "In eV above the perfect crystal's valence edge, as the potential at the atoms farthest from the cores places it, and at the mesh's k-points. Each lowest_empty_level includes any fall that r²SCAN finds on a mesh with 3×3 points across the line, which catches valleys away from Γ. They include the shifts from the array's strain. Where has_gap is false, bands overlap or are partly filled. bands has up to four filled and four empty ones that reach into the gap (in a magnetic cell each is one spin's), each as its lowest and highest level, its filling, and at its end nearest mid-gap its shares within 2.3 bonds of each core (where an even spread gives 0.12).", "r²SCAN": {"crystal's_gap": 1.92, "highest_filled_level": 0.26, "lowest_empty_level": 1.81, "has_gap": true}, "HSE06": {"crystal's_gap": 2.28, "highest_filled_level": 0.26, "lowest_empty_level": 2.18, "has_gap": true, "bands": [[-0.14, 0.13, 1.0, 0.2, 0.2], [-0.14, 0.14, 1.0, 0.2, 0.2], [-0.07, 0.15, 1.0, 0.17, 0.17], [-0.07, 0.26, 1.0, 0.16, 0.16], [2.18, 3.12, 0.0, 0.2, 0.16]]}, "dielectric-dependent r²SCAN hybrid": {"crystal's_gap": 2.58, "highest_filled_level": 0.27, "lowest_empty_level": 2.47, "has_gap": true}}, "structure_in_r²SCAN": {"about": "z is along the line, and y normal to {111}. The atoms nearest to a core are given as element, x, y and z in Å from its middle, and Löwdin charge in e (less the cell's mean). Atoms count as bonded within 1.2 times the crystal's bond, and like ones that share no unlike neighbour within 1.22 times their covalent radii's sum and 1.4 bonds (1.5 if both lack a neighbour).", "cell_ang": [[20.45, -18.94, 1.94], [19.9, 18.94, -1.94], [0.0, 0.0, 7.75]], "one of the two cores": {"period_ang": 3.87, "in_7.75_ang_of_line": {"rings_of_3_4_5_or_7_atoms": {}, "atoms_without_their_four_usual_neighbours": {}}, "shortest_and_longest_bonds_ang": {"Al–P": [2.3, 2.57]}, "least_and_greatest_bond_angle_deg": [90, 131], "least_and_greatest_Voronoi_volume_percent_over_the_crystal's": [-2.6, 1.0], "atoms": ["Al 1.41 -0.94 5.42 0.42", "Al 1.41 -0.94 1.55 0.42", "P -0.73 -1.65 4.46 -0.39", "P -0.73 -1.65 0.58 -0.39", "P 1.31 1.32 2.54 -0.40", "P 1.31 1.32 6.41 -0.40", "Al -1.95 -0.83 6.23 0.40", "Al -1.95 -0.83 2.35 0.40", "Al 0.13 2.19 0.77 0.40", "Al 0.13 2.19 4.64 0.40", "P -2.06 1.47 1.54 -0.42", "P -2.06 1.47 5.42 -0.42", "P 2.58 -1.76 7.35 -0.37", "P 2.58 -1.76 3.48 -0.37", "Al -3.22 2.28 3.48 0.38", "Al -3.22 2.28 7.35 0.38", "Al -0.74 -4.03 4.68 0.38", "Al -0.74 -4.03 0.81 0.38", "Al 3.53 2.15 2.33 0.38", "Al 3.53 2.16 6.20 0.38", "P -4.17 -1.67 6.15 -0.38", "P -4.17 -1.67 2.28 -0.38"]}}, "run_times": ["r²SCAN relaxations of a clean dipole's atoms and cell, in the DFT code, 2 runs (288 atoms): 240 to 375 s each on 16 vCPUs (AMD EPYC).", "r²SCAN band edges of a clean dipole, in the DFT code, 2 runs (288 atoms): 29 to 45 s each on 16 vCPUs (AMD EPYC).", "r²SCAN band edges of a clean dipole, in the DFT code (288 atoms): 26 s on one H100.", "r²SCAN single point of a clean dipole, with a search for lower electronic states, in the DFT code (288 atoms): 174 s on 16 vCPUs (AMD EPYC).", "HSE06 single point of a clean dipole, with a search for lower electronic states, in the DFT code (288 atoms): 26 s on one H200.", "dielectric-dependent r²SCAN hybrid single point of a clean dipole, with a search for lower electronic states, in the DFT code (288 atoms): 39 s on one H100.", "a search for other forms of the cores, with the learned potential PET-MAD, 2 runs (288 atoms): 399 to 444 s each on 16 vCPUs (AMD EPYC, Intel Xeon).", "r²SCAN single point of the perfect supercell, with a search for lower electronic states, in the DFT code (288 atoms): 145 s on 16 vCPUs (AMD EPYC).", "HSE06 single point of the perfect supercell, with a search for lower electronic states, in the DFT code (288 atoms): 24 s on one H200.", "dielectric-dependent r²SCAN hybrid single point of the perfect supercell, with a search for lower electronic states, in the DFT code (288 atoms): 34 s on one H200."]}